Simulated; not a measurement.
{"series": "Pairs of Si on a site of Ga with a defect on a site of O in crystalline InGaZnO4 with Ga and Zn ordered, at the charge +1", "what_changes": "the partner", "about": "These values are gathered from the members' own records, and the series may have further members that aren't given here. A pair of members is compared in the methods that have both. The methods disagree on it if two put it in opposite orders, each by more than any stated margin, and it's otherwise too close to tell if one is within that margin. Signs are counted likewise. A percentage is null where the mean size is within the margin. Agreement between methods doesn't show that they're right.", "quantities": [{"quantity": "the relaxation volume with the Fermi level tied to the conduction band's edge, in Å³", "methods_and_checks": ["Plane-wave PAW DFT, from supercells' stresses, with each method on its own lattice. Against measurements, and as a share of their mean size, HSE06 missed the volumes of 12 dopants in Si, Ge, GaAs and diamond by 20% on average, the pressure shifts of 16 levels in Si, Ge, GaAs and InP by 19%, and the traceless dipoles of 6 defects in Si and diamond by 26%, with every clear sign right. Most of those levels' shifts are largely the band's own. No other host was checked, and so no oxide or nitride."], "members": [{"member": "N on a site of O", "HSE06": 3.8, "DD-r²SCAN": 3.8, "r²SCAN": 2.9}, {"member": "a vacancy of O", "HSE06": -3.7, "DD-r²SCAN": -3.9, "r²SCAN": -4.9}], "agreement": {"margin": 0.7, "all methods": {"on_each_member's_sign": {"agree": 2, "disagree": 0}, "on_each_pair's_order": {"agree": 1, "disagree": 0}}, "DD-r²SCAN against HSE06": {"on_each_member's_sign": {"agree": 2, "disagree": 0}, "on_each_pair's_order": {"agree": 1, "disagree": 0}, "mean_difference": -0.1, "mean_absolute_difference_as_percent_of_the_mean_size": 2.7, "mean_absolute_difference_in_changes_between_members_as_percent_of_their_mean_size": 2.7}, "r²SCAN against HSE06": {"on_each_member's_sign": {"agree": 2, "disagree": 0}, "on_each_pair's_order": {"agree": 1, "disagree": 0}, "mean_difference": -1.05, "mean_absolute_difference_as_percent_of_the_mean_size": 28.0, "mean_absolute_difference_in_changes_between_members_as_percent_of_their_mean_size": 4.0}}}]}